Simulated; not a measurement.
{"property": "nucleation of a metal on a surface: a small cluster, flat against heaped", "metal": "Cu", "atoms": 2, "substrate": "Ir(111)", "series": ["Cu clusters on Ir(111), by the number of atoms", "Clusters of 2 atoms on Ir(111), by the metal", "Clusters of 2 Cu atoms, by the substrate"], "slab": "The slab was cut from the bulk crystal, and its lowest 32 atoms are held. Its cell has 64 atoms.", "method": "Plane-wave PAW DFT, with a dipole correction, a 3×3 k-mesh and 0.15 eV of Gaussian smearing, from which the energies are extrapolated to none. r²SCAN+rVV10 (cutoff 570 eV) chose the structures. RPBE (420 eV) and PBEsol (420 eV) relaxed those again wherever they give a value, with no wider search. Each of these has its own lattice constant. In the DFT code each final energy had a search for lower electronic states with collinear spins, which doesn't try every magnetic order. There is no spin–orbit, zero-point or thermal term, and no vibrations were calculated. The free atom is in each method's lowest state, which needn't be the real atom's.", "search": "The learned potentials PET-MAD-S v1.6.0 and PET-OMat-S v1.0.0 (with D3) relaxed 200 random, grown and altered starts, and any that split or came within 4.3 Å of its periodic image was dropped. r²SCAN+rVV10 at 450 eV on a 2×2 k-mesh shifted off Γ began to relax 9 of their low structures, and went on with 7, of which 3 had the full settings. A potential also chose some of the relaxations' steps, but every structure here ends on DFT's own forces (at most 0.06 eV/Å, or 0.08 in the other relaxed methods).", "definitions": "A cluster is heaped if an atom sits on top of others, or stands over 1.2 Å above one and clearly further from the slab, so an upright one counts. Any other is called flat, and can be tilted, puckered or even three-dimensional. Either may be a saddle. One under which a bond of the slab has parted counts apart, as reacted. Reactions, alloying and defects weren't searched for. But for their difference, the energies are of the lower of flat and heaped, and a positive binding is a gain.", "known_errors": "This method missed our own marks against measurements. In r²SCAN+rVV10, dimers' binding on metals had a median error of 47% (0.09 eV; always guessing the measured median gives 34%), too strong in 6 of 14, with the right sign in 10 of 11 changes over 0.1 eV. Lone atoms' binding, nearly all on metals, had a median error of 26% (0.53 eV; always guessing the measured median gives 15%), too strong in 21 of 26, with the right sign in 48 of 62 changes over 0.1 eV. Whether the flat cluster of six is the lower gave the observed wetting in 50 of 59 pairs, and wrongly said 'wets' in 9 and 'does not wet' in 0, while guessing that metals alone are wetted gets 50. No nitride, silica or passivated face was among these. A search of twice the effort from another seed, on 25 random pairs of this sort, ended over 0.1 eV lower for 8 of 129 structures and as much higher for 1 (by at most 1.2 eV, or 11% of that one's binding against free atoms). It found 6 forms that the first hadn't, and missed 3. With a denser mesh (and a metal one layer thicker) or a wider sheet, the binding per atom of 12 clusters of four against free atoms moved by at most 0.09 eV (2%). Heaped less flat moved by at most 0.11 eV (10% of its mean size), but for one case whose new search missed the lowest heap, by 2.0 eV.", "energies_eV": {"heaped less flat, for the whole cluster (positive if flat is lower)": {"r²SCAN+rVV10": 2.32, "RPBE": 1.69, "PBEsol": 2.24}, "binding per atom, against lone adatoms": {"r²SCAN+rVV10": 0.08, "RPBE": 0.05, "PBEsol": 0.08}, "binding of the last atom, against a lone adatom": {"r²SCAN+rVV10": 0.16, "RPBE": 0.1, "PBEsol": 0.17}, "energy per atom over the bulk metal": {"r²SCAN+rVV10": 0.4, "RPBE": 0.24, "PBEsol": 0.41}, "binding per atom, against free atoms": {"r²SCAN+rVV10": 3.74, "RPBE": 2.8, "PBEsol": 3.67}}, "agreement_on_the_sign": {"heaped less flat, for the whole cluster (positive if flat is lower)": "all 3 methods agree", "binding per atom, against lone adatoms": "all 3 methods agree"}, "structures_in_r²SCAN+rVV10": {"surface_cell_ang": [[10.84, 0.0], [5.42, 9.39]], "flat": {"shape": "a line", "raised_atoms": 0, "distances_between_neighbours_ang": [2.55], "each_atom's_nearest_in_the_slab_ang": ["Ir 2.47, Ir 2.51, Ir 2.56", "Ir 2.47, Ir 2.51, Ir 2.56"], "heights_over_the_clean_slab's_highest_atom_but_H_ang": [1.96, 1.96], "largest_move_of_a_slab_atom_but_H_ang": 0.05, "bader_charge_e": 0.46, "atoms'_Hirshfeld_moments_muB": [0.0, 0.0], "moment_of_the_cell_muB": 0.0, "work_function_eV": 4.77, "binding_within_the_cluster_lifted_off_and_frozen_eV": 1.87, "binding_of_that_frozen_cluster_to_the_slab_eV": 5.6, "distance_to_its_periodic_image_ang": 8.3, "atoms_from_its_middle_ang": ["Cu -0.64 -1.10 0.00", "Cu 0.64 1.10 0.00"], "nearest_slab_atoms_ang": ["Ir -0.74 0.43 -1.94", "Ir 2.06 0.39 -1.94", "Ir 0.69 -1.98 -1.94", "Ir -2.08 -1.97 -1.93", "Ir 0.66 2.78 -1.93"]}, "heaped": {"shape": "a line", "raised_atoms": 1, "distances_between_neighbours_ang": [2.22], "each_atom's_nearest_in_the_slab_ang": ["Ir 4.42", "Ir 2.51, Ir 2.51, Ir 2.51"], "heights_over_the_clean_slab's_highest_atom_but_H_ang": [4.19, 1.97], "largest_move_of_a_slab_atom_but_H_ang": 0.03, "bader_charge_e": 0.18, "atoms'_Hirshfeld_moments_muB": [0.0, 0.0], "moment_of_the_cell_muB": 0.0, "work_function_eV": 4.97, "binding_within_the_cluster_lifted_off_and_frozen_eV": 2.25, "binding_of_that_frozen_cluster_to_the_slab_eV": 2.9, "distance_to_its_periodic_image_ang": 10.8, "atoms_from_its_middle_ang": ["Cu -0.01 0.06 1.11", "Cu 0.01 -0.06 -1.11"], "nearest_slab_atoms_ang": ["Ir -1.37 -0.85 -3.06", "Ir 1.39 -0.85 -3.06", "Ir 0.01 1.54 -3.05"]}}, "lone_adatom": {"binding_against_the_free_atom_eV": {"r²SCAN+rVV10": 3.66, "RPBE": 2.75, "PBEsol": 3.59}, "in_r²SCAN+rVV10": {"each_atom's_nearest_in_the_slab_ang": ["Ir 2.49, Ir 2.49, Ir 2.49"], "heights_over_the_clean_slab's_highest_atom_but_H_ang": [1.93], "largest_move_of_a_slab_atom_but_H_ang": 0.04, "bader_charge_e": 0.3, "atoms'_Hirshfeld_moments_muB": [0.0], "moment_of_the_cell_muB": 0.0, "work_function_eV": 5.02}}, "free_atom's_unpaired_electrons": {"r²SCAN+rVV10": 1.0, "RPBE": 1.0, "PBEsol": 1.0}, "bulk_metal_cohesive_energy_eV": {"r²SCAN+rVV10": 4.14, "RPBE": 3.04, "PBEsol": 4.08}, "clean_slab_in_r²SCAN+rVV10": {"work_function_eV": 5.57}, "run_times": ["search for a cluster's structures on the learned potential PET-MAD-S v1.6.0, 2 runs (65 to 66 atoms): 126 to 231 s each on 8 vCPUs (AMD EPYC).", "search for a cluster's structures on the learned potential PET-OMat-S v1.0.0, 2 runs (65 to 66 atoms): 56 to 140 s each on 8 vCPUs (Intel Xeon).", "r²SCAN+rVV10 points of a first look at a cluster (first steps chosen on PET-MAD-S v1.6.0, corrected to them), in the DFT code, 5 runs (65 to 66 atoms): 74 to 207 s each on 8 vCPUs (AMD EPYC, Intel Xeon).", "r²SCAN+rVV10 points of a first look at a cluster (first steps chosen on PET-OMat-S v1.0.0, corrected to them), in the DFT code, 6 runs (66 atoms): 90 to 361 s each on 8 vCPUs (AMD EPYC, Intel Xeon).", "r²SCAN+rVV10 points that relax a cluster (first steps chosen on PET-OMat-S v1.0.0, corrected to them), in the DFT code, 2 runs (66 atoms): 349 to 571 s each on 8 vCPUs (Intel Xeon).", "r²SCAN+rVV10 points that relax a cluster, with the search for lower states (first steps chosen on PET-OMat-S v1.0.0, corrected to them), in the DFT code, 2 runs (66 atoms): 909 to 3,394 s each on 16 vCPUs (AMD EPYC, Intel Xeon).", "r²SCAN+rVV10 points that relax a cluster, with the search for lower states (first steps chosen on PET-MAD-S v1.6.0, corrected to them), in the DFT code, 3 runs (65 to 66 atoms): 625 to 2,090 s each on 16 vCPUs (AMD EPYC, Intel Xeon).", "RPBE points that relax a cluster, with the search for lower states (first steps chosen on PET-OMat-S v1.0.0, corrected to them), in the DFT code, 2 runs (66 atoms): 491 to 558 s each on 16 vCPUs (Intel Xeon).", "PBEsol points that relax a cluster, with the search for lower states (first steps chosen on PET-OMat-S v1.0.0, corrected to them), in the DFT code, 2 runs (66 atoms): 465 to 566 s each on 16 vCPUs (AMD EPYC, Intel Xeon).", "r²SCAN+rVV10 single points of a cluster lifted off its slab, with the search for lower states, in the DFT code, 2 runs (2 atoms): 33 to 39 s each on 8 vCPUs (AMD EPYC).", "r²SCAN+rVV10 relaxation of a bulk metal in the DFT code, 2 runs (1 atoms): 10 to 12 s each on 8 vCPUs (AMD EPYC).", "r²SCAN+rVV10 relaxation of a clean slab (64 atoms): 576 s on 16 vCPUs (AMD EPYC).", "test of whether clusters break a slab's bonds, on the learned potential PET-MAD-S v1.6.0 (68 atoms): 70 s on 4 vCPUs (Intel Xeon).", "test of whether clusters break a slab's bonds, on the learned potential PET-OMat-S v1.0.0 (68 atoms): 39 s on 4 vCPUs (Intel Xeon).", "RPBE relaxation of a bulk metal in the DFT code, 2 runs (1 atoms): 6 to 9 s each on 8 vCPUs (AMD EPYC).", "RPBE relaxation of a clean slab, 2 runs (64 atoms): 17 to 222 s each on 16 vCPUs (AMD EPYC).", "RPBE points that relax a cluster, with the search for lower states (first steps chosen on PET-MAD-S v1.6.0, corrected to them), in the DFT code (65 atoms): 314 s on 16 vCPUs (AMD EPYC).", "PBEsol relaxation of a bulk metal in the DFT code, 2 runs (1 atoms): 7 to 8 s each on 8 vCPUs (AMD EPYC).", "PBEsol relaxation of a clean slab, 2 runs (64 atoms): 17 to 204 s each on 16 vCPUs (AMD EPYC).", "PBEsol points that relax a cluster, with the search for lower states (first steps chosen on PET-MAD-S v1.6.0, corrected to them), in the DFT code (65 atoms): 856 s on 16 vCPUs (Intel Xeon).", "r²SCAN+rVV10 single point of a clean slab, with the search for lower states, in the DFT code (64 atoms): 574 s on 16 vCPUs (AMD EPYC).", "r²SCAN+rVV10 states of a free atom in the DFT code (1 atoms): 40 s on 8 vCPUs (AMD EPYC).", "RPBE single point of a clean slab, with the search for lower states, in the DFT code (64 atoms): 209 s on 16 vCPUs (AMD EPYC).", "RPBE states of a free atom in the DFT code (1 atoms): 11 s on 8 vCPUs (AMD EPYC).", "PBEsol single point of a clean slab, with the search for lower states, in the DFT code (64 atoms): 223 s on 16 vCPUs (AMD EPYC).", "PBEsol states of a free atom in the DFT code (1 atoms): 11 s on 8 vCPUs (AMD EPYC)."]}